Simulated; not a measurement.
{"series": "Selective deposition: each precursor on a layer of APTES [(3-aminopropyl)triethoxysilane] on amorphous SiO₂ with 4.1 OH per nm²", "what_changes": "the precursor", "about": "These values are gathered from the members' own records, and the series may have further members that aren't given here. A pair of members is compared in the methods that have both. The methods disagree on it if two put it in opposite orders, each by more than any stated margin, and it's otherwise too close to tell if one is within that margin. Signs are counted likewise. A percentage is null where the mean size is within the margin. Agreement between methods doesn't show that they're right.", "quantities": [{"quantity": "the whole precursor's adsorption energy on the full layer, in eV", "methods_and_checks": ["Plane-wave PAW DFT on slabs in the DFT code. Learned potentials proposed the structures, r²SCAN+rVV10 converged them, and any other method is a single point on those. Energies have no zero-point terms. Each member has the fastest of its searched reactions, by transition-state theory at 250 °C and 10 Pa, so the sort can change along the series. A product can fall back until its by-product leaves, or until a further step uses it up, which is assumed to take a second. An H atom that splits off an arriving molecule on a metal is assumed not to return. The layer is one packing in a small periodic cell, on an ideal slab, and a missing molecule repeats in every cell. A real layer has a range of gaps, and boundaries and dirt, and can spread aside to make room. A co-reactant can also change it, as by hydrolysing a silane's remaining ligands. So these numbers don't say whether a real film grows. No barrier in a layer has been checked against a measurement. Forty cases on layers were searched again, from another seed and with twice the effort. In r²SCAN+rVV10, 76 bound states moved by 0.06 eV on average (5% of the binding), and three were lower by 0.2 to 0.9 eV. 126 reactions' tops moved by 0.15 eV (13% of their mean distance from the gas's level): 12 were lower by 0.2 to 1.3 eV, and 14 higher by 0.2 to 1.0. So the fastest rate at 250 °C moved over a hundredfold on 17 of 75 faces. Both searches share their potentials and their rules for sites, and can miss the same path. These are calculated steps on ideal slabs, and no forecast of whether or where a film grows, even where the methods agree. A rule that we built on such steps called 22 of 50 published cases of selective deposition rightly (44%), where always saying “no selectivity” gets 25."], "members": [{"member": "Hf(NMe₂)₄ [tetrakis(dimethylamido)hafnium]", "r²SCAN+rVV10": -0.75, "rev-vdW-DF2": -0.6, "optB88-vdW": -0.97, "HSE06-D3(BJ)": -0.72, "ωB97M-V": -0.86}, {"member": "HfCl₄ [hafnium tetrachloride]", "r²SCAN+rVV10": -0.88, "rev-vdW-DF2": -0.64, "optB88-vdW": -0.88, "HSE06-D3(BJ)": -0.88, "ωB97M-V": -1.01}, {"member": "MoCl₅ [molybdenum pentachloride]", "r²SCAN+rVV10": -0.66, "rev-vdW-DF2": -0.62, "optB88-vdW": -0.87, "HSE06-D3(BJ)": -0.81}, {"member": "MoO₂Cl₂ [dichlorodioxomolybdenum]", "r²SCAN+rVV10": -1.0, "rev-vdW-DF2": -0.85, "optB88-vdW": -1.02, "HSE06-D3(BJ)": -1.09, "ωB97M-V": -1.02}, {"member": "Ru(EtCp)₂ [bis(ethylcyclopentadienyl)ruthenium]", "r²SCAN+rVV10": -0.87, "rev-vdW-DF2": -0.78, "optB88-vdW": -1.12, "HSE06-D3(BJ)": -0.89, "ωB97M-V": -0.99}]}, {"quantity": "the energy of the fastest reaction's top on the full layer, from the reactants, in eV", "methods_and_checks": ["Plane-wave PAW DFT on slabs in the DFT code. Learned potentials proposed the structures, r²SCAN+rVV10 converged them, and any other method is a single point on those. Energies have no zero-point terms. Each member has the fastest of its searched reactions, by transition-state theory at 250 °C and 10 Pa, so the sort can change along the series. A product can fall back until its by-product leaves, or until a further step uses it up, which is assumed to take a second. An H atom that splits off an arriving molecule on a metal is assumed not to return. The layer is one packing in a small periodic cell, on an ideal slab, and a missing molecule repeats in every cell. A real layer has a range of gaps, and boundaries and dirt, and can spread aside to make room. A co-reactant can also change it, as by hydrolysing a silane's remaining ligands. So these numbers don't say whether a real film grows. No barrier in a layer has been checked against a measurement. Forty cases on layers were searched again, from another seed and with twice the effort. In r²SCAN+rVV10, 76 bound states moved by 0.06 eV on average (5% of the binding), and three were lower by 0.2 to 0.9 eV. 126 reactions' tops moved by 0.15 eV (13% of their mean distance from the gas's level): 12 were lower by 0.2 to 1.3 eV, and 14 higher by 0.2 to 1.0. So the fastest rate at 250 °C moved over a hundredfold on 17 of 75 faces. Both searches share their potentials and their rules for sites, and can miss the same path. These are calculated steps on ideal slabs, and no forecast of whether or where a film grows, even where the methods agree. A rule that we built on such steps called 22 of 50 published cases of selective deposition rightly (44%), where always saying “no selectivity” gets 25."], "members": [{"member": "Hf(NMe₂)₄ [tetrakis(dimethylamido)hafnium]", "note": "[C₇H₁₇NO₂Si]H* + Hf(NMe₂)₄ → [C₇H₁₇NO₂Si]Hf(NMe₂)₃* + HNMe₂, where the inhibitor's group is in square brackets.", "r²SCAN+rVV10": -0.24, "rev-vdW-DF2": -0.17, "optB88-vdW": -0.47, "HSE06-D3(BJ)": -0.27, "ωB97M-V": -0.21}, {"member": "HfCl₄ [hafnium tetrachloride]", "note": "O–H* + HfCl₄ → O–HfCl₃* + HCl. Its top is a constrained structure, and no saddle. Its products apart lie higher still.", "r²SCAN+rVV10": -0.8, "rev-vdW-DF2": -0.49, "optB88-vdW": -0.75, "HSE06-D3(BJ)": -0.82, "ωB97M-V": -0.89}, {"member": "MoCl₅ [molybdenum pentachloride]", "note": "[C₇H₁₇NO₂Si]H* + MoCl₅ → [C₇H₁₇NO₂Si]MoCl₄* + HCl, where the inhibitor's group is in square brackets.", "r²SCAN+rVV10": -0.18, "rev-vdW-DF2": -0.11, "optB88-vdW": -0.29, "HSE06-D3(BJ)": -0.23}, {"member": "MoO₂Cl₂ [dichlorodioxomolybdenum]", "note": "O–H* + MoO₂Cl₂ → O–MoO₂Cl* + HCl.", "r²SCAN+rVV10": 0.03, "rev-vdW-DF2": 0.29, "optB88-vdW": 0.15, "HSE06-D3(BJ)": 0.06, "ωB97M-V": 0.02}, {"member": "Ru(EtCp)₂ [bis(ethylcyclopentadienyl)ruthenium]", "note": "[C₇H₁₇NO₂Si]H* + Ru(EtCp)₂ → [C₇H₁₇NO₂Si]Ru(EtCp)* + EtCpH, where the inhibitor's group is in square brackets.", "r²SCAN+rVV10": 1.71, "rev-vdW-DF2": 1.63, "optB88-vdW": 1.28, "HSE06-D3(BJ)": 1.91, "ωB97M-V": 2.16}]}, {"quantity": "the whole precursor's adsorption energy on the layer with one molecule missing, in eV", "methods_and_checks": ["Plane-wave PAW DFT on slabs in the DFT code. Learned potentials proposed the structures, r²SCAN+rVV10 converged them, and any other method is a single point on those. Energies have no zero-point terms. Each member has the fastest of its searched reactions, by transition-state theory at 250 °C and 10 Pa, so the sort can change along the series. A product can fall back until its by-product leaves, or until a further step uses it up, which is assumed to take a second. An H atom that splits off an arriving molecule on a metal is assumed not to return. The layer is one packing in a small periodic cell, on an ideal slab, and a missing molecule repeats in every cell. A real layer has a range of gaps, and boundaries and dirt, and can spread aside to make room. A co-reactant can also change it, as by hydrolysing a silane's remaining ligands. So these numbers don't say whether a real film grows. No barrier in a layer has been checked against a measurement. Forty cases on layers were searched again, from another seed and with twice the effort. In r²SCAN+rVV10, 76 bound states moved by 0.06 eV on average (5% of the binding), and three were lower by 0.2 to 0.9 eV. 126 reactions' tops moved by 0.15 eV (13% of their mean distance from the gas's level): 12 were lower by 0.2 to 1.3 eV, and 14 higher by 0.2 to 1.0. So the fastest rate at 250 °C moved over a hundredfold on 17 of 75 faces. Both searches share their potentials and their rules for sites, and can miss the same path. These are calculated steps on ideal slabs, and no forecast of whether or where a film grows, even where the methods agree. A rule that we built on such steps called 22 of 50 published cases of selective deposition rightly (44%), where always saying “no selectivity” gets 25."], "members": [{"member": "Hf(NMe₂)₄ [tetrakis(dimethylamido)hafnium]", "note": "No sound bound state of the whole precursor was found, but a pose reacted as DFT relaxed it."}, {"member": "HfCl₄ [hafnium tetrachloride]", "r²SCAN+rVV10": -1.82, "rev-vdW-DF2": -1.48, "optB88-vdW": -1.74, "HSE06-D3(BJ)": -1.83, "ωB97M-V": -1.95}, {"member": "MoCl₅ [molybdenum pentachloride]", "r²SCAN+rVV10": -1.48, "rev-vdW-DF2": -1.26, "optB88-vdW": -1.52, "HSE06-D3(BJ)": -1.51}, {"member": "MoO₂Cl₂ [dichlorodioxomolybdenum]", "r²SCAN+rVV10": -1.23, "rev-vdW-DF2": -0.93, "optB88-vdW": -1.22, "HSE06-D3(BJ)": -1.23, "ωB97M-V": -1.29}, {"member": "Ru(EtCp)₂ [bis(ethylcyclopentadienyl)ruthenium]", "r²SCAN+rVV10": -1.21, "rev-vdW-DF2": -1.08, "optB88-vdW": -1.49, "HSE06-D3(BJ)": -1.23, "ωB97M-V": -1.3}]}, {"quantity": "the energy of the fastest reaction's top on the layer with one molecule missing, from the reactants, in eV", "methods_and_checks": ["Plane-wave PAW DFT on slabs in the DFT code. Learned potentials proposed the structures, r²SCAN+rVV10 converged them, and any other method is a single point on those. Energies have no zero-point terms. Each member has the fastest of its searched reactions, by transition-state theory at 250 °C and 10 Pa, so the sort can change along the series. A product can fall back until its by-product leaves, or until a further step uses it up, which is assumed to take a second. An H atom that splits off an arriving molecule on a metal is assumed not to return. The layer is one packing in a small periodic cell, on an ideal slab, and a missing molecule repeats in every cell. A real layer has a range of gaps, and boundaries and dirt, and can spread aside to make room. A co-reactant can also change it, as by hydrolysing a silane's remaining ligands. So these numbers don't say whether a real film grows. No barrier in a layer has been checked against a measurement. Forty cases on layers were searched again, from another seed and with twice the effort. In r²SCAN+rVV10, 76 bound states moved by 0.06 eV on average (5% of the binding), and three were lower by 0.2 to 0.9 eV. 126 reactions' tops moved by 0.15 eV (13% of their mean distance from the gas's level): 12 were lower by 0.2 to 1.3 eV, and 14 higher by 0.2 to 1.0. So the fastest rate at 250 °C moved over a hundredfold on 17 of 75 faces. Both searches share their potentials and their rules for sites, and can miss the same path. These are calculated steps on ideal slabs, and no forecast of whether or where a film grows, even where the methods agree. A rule that we built on such steps called 22 of 50 published cases of selective deposition rightly (44%), where always saying “no selectivity” gets 25."], "members": [{"member": "Hf(NMe₂)₄ [tetrakis(dimethylamido)hafnium]", "note": "O–H* + Hf(NMe₂)₄ → O–Hf(NMe₂)₃* + HNMe₂. Its top is a constrained structure, and no saddle.", "r²SCAN+rVV10": -1.18, "rev-vdW-DF2": -0.97, "optB88-vdW": -1.42, "HSE06-D3(BJ)": -1.16, "ωB97M-V": -1.17}, {"member": "HfCl₄ [hafnium tetrachloride]", "note": "O–H* + HfCl₄ → O–HfCl₃* + HCl.", "r²SCAN+rVV10": -0.99, "rev-vdW-DF2": -0.71, "optB88-vdW": -0.98, "HSE06-D3(BJ)": -0.98, "ωB97M-V": -1.07}, {"member": "MoCl₅ [molybdenum pentachloride]", "note": "O–H* + MoCl₅ → O–MoCl₄* + HCl.", "r²SCAN+rVV10": -0.37, "rev-vdW-DF2": -0.23, "optB88-vdW": -0.48, "HSE06-D3(BJ)": -0.45}, {"member": "MoO₂Cl₂ [dichlorodioxomolybdenum]", "note": "O–H* + MoO₂Cl₂ → O–MoO₂Cl* + HCl.", "r²SCAN+rVV10": -0.03, "rev-vdW-DF2": 0.24, "optB88-vdW": 0.04, "HSE06-D3(BJ)": 0.04, "ωB97M-V": 0.0}, {"member": "Ru(EtCp)₂ [bis(ethylcyclopentadienyl)ruthenium]", "note": "O–H* + Ru(EtCp)₂ → O–Ru(EtCp)* + EtCpH.", "r²SCAN+rVV10": 1.22, "rev-vdW-DF2": 1.27, "optB88-vdW": 0.81, "HSE06-D3(BJ)": 1.34, "ωB97M-V": 1.46}]}]}